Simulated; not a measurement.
{"series": "Guests on sites of Mo at the top of the slip by 1/2[1 1 -1] on (1 1 2) in bcc Mo", "what_changes": "the guest", "about": "These values are gathered from the members' own records, and the series may have further members that aren't given here. A pair of members is compared in the methods that have both. The methods disagree on it if two put it in opposite orders, each by more than any stated margin, and it's otherwise too close to tell if one is within that margin. Signs are counted likewise. A percentage is null where the mean size is within the margin. Agreement between methods doesn't show that they're right.", "quantities": [{"quantity": "the segregation energy on the site nearest the fault's middle, in eV", "methods_and_checks": ["Each energy is against a site far from the fault, and is negative where the fault binds the guest. r²SCAN relaxed a member in our DFT code, with plane waves and PAW, and any other functional is a single point on that structure, scaled to its own volume but for HSE06 and TASK. These segregation energies haven't been checked against measurements."], "members": [{"member": "Li on a site of Mo", "r2SCAN": -0.554, "PBEsol": -0.459, "RPBE": -0.456}, {"member": "Be on a site of Mo", "r2SCAN": -0.759, "PBEsol": -0.696, "RPBE": -0.682}, {"member": "Mg on a site of Mo", "r2SCAN": -0.432, "PBEsol": -0.371, "RPBE": -0.377}, {"member": "Al on a site of Mo", "r2SCAN": -0.393, "PBEsol": -0.364, "RPBE": -0.363}, {"member": "Si on a site of Mo", "r2SCAN": -0.775, "PBEsol": -0.725, "RPBE": -0.733}, {"member": "P on a site of Mo", "r2SCAN": -1.321, "PBEsol": -1.209, "RPBE": -1.217}, {"member": "S on a site of Mo", "r2SCAN": -1.679, "PBEsol": -1.465, "RPBE": -1.471}, {"member": "Ca on a site of Mo", "note": "The two farthest sites differ by 0.027 eV, or 3% of the largest energy near the fault, so the reference is that uncertain.", "r2SCAN": -1.024, "PBEsol": -0.838, "RPBE": -0.904}, {"member": "Sc on a site of Mo", "note": "The two farthest sites differ by 0.032 eV, or 10% of the largest energy near the fault, so the reference is that uncertain.", "r2SCAN": -0.315, "PBEsol": -0.212, "RPBE": -0.255}, {"member": "Ti on a site of Mo", "r2SCAN": 0.102, "PBEsol": 0.148, "RPBE": 0.117}, {"member": "V on a site of Mo", "r2SCAN": 0.117, "PBEsol": 0.127, "RPBE": 0.119}, {"member": "Cr on a site of Mo", "note": "The guest's moment differs by over 1 μB between sites, so their energies are of unlike magnetic states. In PBEsol the largest moments at the main sites are 0, 0 and 0 μB, unlike r²SCAN's, so its energies are of another magnetic state. In RPBE the largest moments at the main sites are 0, 0 and 0.61 μB, unlike r²SCAN's, so its energies are of another magnetic state.", "r2SCAN": -0.175, "PBEsol": -0.183, "RPBE": -0.162}, {"member": "Mn on a site of Mo", "note": "In PBEsol the largest moments at the main sites are 2.24, 2.35 and 2.37 μB, unlike r²SCAN's, so its energies are of another magnetic state.", "r2SCAN": -0.378, "PBEsol": -0.336, "RPBE": -0.339}, {"member": "Fe on a site of Mo", "r2SCAN": -0.425, "PBEsol": -0.501, "RPBE": -0.435}, {"member": "Ni on a site of Mo", "r2SCAN": -0.912, "PBEsol": -0.897, "RPBE": -0.828}, {"member": "Cu on a site of Mo", "r2SCAN": -0.799, "PBEsol": -0.767, "RPBE": -0.724}, {"member": "Zn on a site of Mo", "r2SCAN": -0.659, "PBEsol": -0.616, "RPBE": -0.591}, {"member": "Ga on a site of Mo", "r2SCAN": -0.674, "PBEsol": -0.632, "RPBE": -0.614}, {"member": "Ge on a site of Mo", "r2SCAN": -0.866, "PBEsol": -0.81, "RPBE": -0.796}, {"member": "As on a site of Mo", "r2SCAN": -1.147, "PBEsol": -1.057, "RPBE": -1.047, "r2SCAN in VASP": -1.145}, {"member": "Se on a site of Mo", "r2SCAN": -1.4, "PBEsol": -1.246, "RPBE": -1.239}, {"member": "Y on a site of Mo", "r2SCAN": -0.996, "PBEsol": -0.83, "RPBE": -0.865}, {"member": "Zr on a site of Mo", "r2SCAN": -0.353, "PBEsol": -0.264, "RPBE": -0.278}, {"member": "Nb on a site of Mo", "r2SCAN": 0.005, "PBEsol": 0.039, "RPBE": 0.033}, {"member": "Ru on a site of Mo", "r2SCAN": -0.683, "PBEsol": -0.673, "RPBE": -0.652}, {"member": "Rh on a site of Mo", "r2SCAN": -0.934, "PBEsol": -0.912, "RPBE": -0.881}, {"member": "Pd on a site of Mo", "r2SCAN": -1.025, "PBEsol": -0.99, "RPBE": -0.961}, {"member": "Ag on a site of Mo", "r2SCAN": -0.968, "PBEsol": -0.914, "RPBE": -0.898}, {"member": "Cd on a site of Mo", "r2SCAN": -0.849, "PBEsol": -0.794, "RPBE": -0.789}, {"member": "In on a site of Mo", "r2SCAN": -0.78, "PBEsol": -0.744, "RPBE": -0.734}, {"member": "Sn on a site of Mo", "r2SCAN": -0.816, "PBEsol": -0.791, "RPBE": -0.777, "r2SCAN in VASP": -0.811}, {"member": "Sb on a site of Mo", "r2SCAN": -0.968, "PBEsol": -0.937, "RPBE": -0.923}, {"member": "Te on a site of Mo", "r2SCAN": -1.208, "PBEsol": -1.144, "RPBE": -1.137}, {"member": "La on a site of Mo", "r2SCAN": -1.63, "PBEsol": -1.375, "RPBE": -1.459}, {"member": "Hf on a site of Mo", "r2SCAN": -0.203, "PBEsol": -0.146, "RPBE": -0.175}, {"member": "Ta on a site of Mo", "r2SCAN": 0.09, "PBEsol": 0.104, "RPBE": 0.095}, {"member": "W on a site of Mo", "r2SCAN": 0.094, "PBEsol": 0.083, "RPBE": 0.085}, {"member": "Re on a site of Mo", "r2SCAN": -0.17, "PBEsol": -0.189, "RPBE": -0.182}, {"member": "Os on a site of Mo", "r2SCAN": -0.583, "PBEsol": -0.586, "RPBE": -0.574}, {"member": "Ir on a site of Mo", "r2SCAN": -0.92, "PBEsol": -0.91, "RPBE": -0.883}, {"member": "Pt on a site of Mo", "r2SCAN": -1.101, "PBEsol": -1.081, "RPBE": -1.047}, {"member": "Au on a site of Mo", "r2SCAN": -1.145, "PBEsol": -1.106, "RPBE": -1.074}, {"member": "Pb on a site of Mo", "r2SCAN": -1.162, "PBEsol": -1.108, "RPBE": -1.093}, {"member": "Bi on a site of Mo", "r2SCAN": -1.3, "PBEsol": -1.241, "RPBE": -1.226}], "agreement": {"margin": 0.01, "all methods": {"on_each_member's_sign": {"agree": 43, "disagree": 0, "too_close_to_tell": 1}, "on_each_pair's_order": {"agree": 909, "disagree": 16, "too_close_to_tell": 21}}, "PBEsol against r2SCAN": {"on_each_member's_sign": {"agree": 43, "disagree": 0, "too_close_to_tell": 1}, "on_each_pair's_order": {"agree": 912, "disagree": 16, "too_close_to_tell": 18}, "mean_difference": 0.0558, "mean_absolute_difference_as_percent_of_the_mean_size": 8.2, "mean_absolute_difference_in_changes_between_members_as_percent_of_their_mean_size": 12.0}, "RPBE against r2SCAN": {"on_each_member's_sign": {"agree": 43, "disagree": 0, "too_close_to_tell": 1}, "on_each_pair's_order": {"agree": 922, "disagree": 5, "too_close_to_tell": 19}, "mean_difference": 0.0609, "mean_absolute_difference_as_percent_of_the_mean_size": 8.3, "mean_absolute_difference_in_changes_between_members_as_percent_of_their_mean_size": 9.5}, "r2SCAN in VASP against r2SCAN": {"on_each_member's_sign": {"agree": 2, "disagree": 0}, "on_each_pair's_order": {"agree": 1, "disagree": 0}, "mean_difference": 0.0035, "mean_absolute_difference_as_percent_of_the_mean_size": 0.4, "mean_absolute_difference_in_changes_between_members_as_percent_of_their_mean_size": 0.9}}}, {"quantity": "the segregation energy on the next site, 2.0 Å from the fault's middle, in eV", "methods_and_checks": ["Each energy is against a site far from the fault, and is negative where the fault binds the guest. r²SCAN relaxed a member in our DFT code, with plane waves and PAW, and any other functional is a single point on that structure, scaled to its own volume but for HSE06 and TASK. These segregation energies haven't been checked against measurements."], "members": [{"member": "Li on a site of Mo", "r2SCAN": -0.219, "PBEsol": -0.144, "RPBE": -0.153}, {"member": "Be on a site of Mo", "r2SCAN": -0.218, "PBEsol": -0.162, "RPBE": -0.166}, {"member": "Mg on a site of Mo", "r2SCAN": -0.207, "PBEsol": -0.151, "RPBE": -0.163}, {"member": "Al on a site of Mo", "r2SCAN": -0.158, "PBEsol": -0.121, "RPBE": -0.128}, {"member": "Si on a site of Mo", "r2SCAN": -0.216, "PBEsol": -0.182, "RPBE": -0.191}, {"member": "P on a site of Mo", "r2SCAN": -0.365, "PBEsol": -0.303, "RPBE": -0.319}, {"member": "S on a site of Mo", "r2SCAN": -0.672, "PBEsol": -0.461, "RPBE": -0.595}, {"member": "Ca on a site of Mo", "note": "The two farthest sites differ by 0.027 eV, or 3% of the largest energy near the fault, so the reference is that uncertain.", "r2SCAN": -0.404, "PBEsol": -0.291, "RPBE": -0.34}, {"member": "Sc on a site of Mo", "note": "The two farthest sites differ by 0.032 eV, or 10% of the largest energy near the fault, so the reference is that uncertain.", "r2SCAN": -0.093, "PBEsol": -0.027, "RPBE": -0.058}, {"member": "Ti on a site of Mo", "r2SCAN": 0.081, "PBEsol": 0.117, "RPBE": 0.094}, {"member": "V on a site of Mo", "r2SCAN": 0.102, "PBEsol": 0.116, "RPBE": 0.102}, {"member": "Cr on a site of Mo", "note": "The guest's moment differs by over 1 μB between sites, so their energies are of unlike magnetic states. In PBEsol the largest moments at the main sites are 0, 0 and 0 μB, unlike r²SCAN's, so its energies are of another magnetic state. In RPBE the largest moments at the main sites are 0, 0 and 0.61 μB, unlike r²SCAN's, so its energies are of another magnetic state.", "r2SCAN": -0.065, "PBEsol": 0.053, "RPBE": 0.04}, {"member": "Mn on a site of Mo", "note": "In PBEsol the largest moments at the main sites are 2.24, 2.35 and 2.37 μB, unlike r²SCAN's, so its energies are of another magnetic state.", "r2SCAN": -0.235, "PBEsol": -0.177, "RPBE": -0.195}, {"member": "Fe on a site of Mo", "r2SCAN": -0.212, "PBEsol": -0.222, "RPBE": -0.204}, {"member": "Ni on a site of Mo", "r2SCAN": -0.502, "PBEsol": -0.459, "RPBE": -0.445}, {"member": "Cu on a site of Mo", "r2SCAN": -0.415, "PBEsol": -0.365, "RPBE": -0.359}, {"member": "Zn on a site of Mo", "r2SCAN": -0.299, "PBEsol": -0.248, "RPBE": -0.251}, {"member": "Ga on a site of Mo", "r2SCAN": -0.271, "PBEsol": -0.226, "RPBE": -0.231}, {"member": "Ge on a site of Mo", "r2SCAN": -0.307, "PBEsol": -0.262, "RPBE": -0.268}, {"member": "As on a site of Mo", "r2SCAN": -0.389, "PBEsol": -0.333, "RPBE": -0.342, "r2SCAN in VASP": -0.387}, {"member": "Se on a site of Mo", "r2SCAN": -0.519, "PBEsol": -0.43, "RPBE": -0.452}, {"member": "Y on a site of Mo", "r2SCAN": -0.386, "PBEsol": -0.293, "RPBE": -0.323}, {"member": "Zr on a site of Mo", "r2SCAN": -0.111, "PBEsol": -0.061, "RPBE": -0.076}, {"member": "Nb on a site of Mo", "r2SCAN": 0.024, "PBEsol": 0.043, "RPBE": 0.037}, {"member": "Ru on a site of Mo", "r2SCAN": -0.421, "PBEsol": -0.403, "RPBE": -0.394}, {"member": "Rh on a site of Mo", "r2SCAN": -0.604, "PBEsol": -0.562, "RPBE": -0.551}, {"member": "Pd on a site of Mo", "r2SCAN": -0.666, "PBEsol": -0.617, "RPBE": -0.606}, {"member": "Ag on a site of Mo", "r2SCAN": -0.6, "PBEsol": -0.545, "RPBE": -0.538}, {"member": "Cd on a site of Mo", "r2SCAN": -0.497, "PBEsol": -0.441, "RPBE": -0.442}, {"member": "In on a site of Mo", "r2SCAN": -0.443, "PBEsol": -0.395, "RPBE": -0.396}, {"member": "Sn on a site of Mo", "r2SCAN": -0.433, "PBEsol": -0.392, "RPBE": -0.393, "r2SCAN in VASP": -0.43}, {"member": "Sb on a site of Mo", "r2SCAN": -0.463, "PBEsol": -0.422, "RPBE": -0.424}, {"member": "Te on a site of Mo", "r2SCAN": -0.534, "PBEsol": -0.481, "RPBE": -0.49}, {"member": "La on a site of Mo", "r2SCAN": -0.719, "PBEsol": -0.58, "RPBE": -0.634}, {"member": "Hf on a site of Mo", "r2SCAN": -0.059, "PBEsol": -0.021, "RPBE": -0.044}, {"member": "Ta on a site of Mo", "r2SCAN": 0.05, "PBEsol": 0.063, "RPBE": 0.054}, {"member": "W on a site of Mo", "r2SCAN": 0.041, "PBEsol": 0.036, "RPBE": 0.037}, {"member": "Re on a site of Mo", "r2SCAN": -0.1, "PBEsol": -0.112, "RPBE": -0.105}, {"member": "Os on a site of Mo", "r2SCAN": -0.35, "PBEsol": -0.347, "RPBE": -0.336}, {"member": "Ir on a site of Mo", "r2SCAN": -0.591, "PBEsol": -0.559, "RPBE": -0.546}, {"member": "Pt on a site of Mo", "r2SCAN": -0.718, "PBEsol": -0.673, "RPBE": -0.659}, {"member": "Au on a site of Mo", "r2SCAN": -0.735, "PBEsol": -0.682, "RPBE": -0.668}, {"member": "Pb on a site of Mo", "r2SCAN": -0.625, "PBEsol": -0.566, "RPBE": -0.566}, {"member": "Bi on a site of Mo", "r2SCAN": -0.66, "PBEsol": -0.6, "RPBE": -0.603}], "agreement": {"margin": 0.01, "all methods": {"on_each_member's_sign": {"agree": 43, "disagree": 1}, "on_each_pair's_order": {"agree": 886, "disagree": 20, "too_close_to_tell": 40}}, "PBEsol against r2SCAN": {"on_each_member's_sign": {"agree": 43, "disagree": 1}, "on_each_pair's_order": {"agree": 887, "disagree": 20, "too_close_to_tell": 39}, "mean_difference": 0.0522, "mean_absolute_difference_as_percent_of_the_mean_size": 14.9, "mean_absolute_difference_in_changes_between_members_as_percent_of_their_mean_size": 13.9}, "RPBE against r2SCAN": {"on_each_member's_sign": {"agree": 43, "disagree": 1}, "on_each_pair's_order": {"agree": 903, "disagree": 3, "too_close_to_tell": 40}, "mean_difference": 0.043, "mean_absolute_difference_as_percent_of_the_mean_size": 12.1, "mean_absolute_difference_in_changes_between_members_as_percent_of_their_mean_size": 9.7}, "r2SCAN in VASP against r2SCAN": {"on_each_member's_sign": {"agree": 2, "disagree": 0}, "on_each_pair's_order": {"agree": 1, "disagree": 0}, "mean_difference": 0.0025, "mean_absolute_difference_as_percent_of_the_mean_size": 0.6, "mean_absolute_difference_in_changes_between_members_as_percent_of_their_mean_size": 2.3}}}]}